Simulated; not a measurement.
{"formula": "FrGd2CuS4", "space_group": "Cmcm", "property": "magnetic ground state among collinear orders", "method": {"name": "r²SCAN+rVV10", "program": "dft", "known_error": "On compounds whose moments are Gd's in our tests, it told rightly whether a magnet has a net moment or is an antiferromagnet in 74 of 88, and gave a net moment to 14 of the 68 antiferromagnets."}, "notes": ["The moments are spins alone, and a site's is that within a sphere whose radius is about 0.4 of its atom's shortest bond.", "The values with spin–orbit coupling rest on a further run, with no atom moved and the spins started along c. All the others leave it out.", "Nearly all the compounds of Fr from which the hull is built are copies of like elements' compounds, so a missing competing phase is likelier than usual.", "The gap in r²SCAN+rVV10 is typically 20 to 30% too narrow, by our tests."], "caution": "Some of these results are doubtful; see the notes after them.", "structure": {"cell": {"a": 4.027, "b": 14.223, "c": 13.885}, "sites": [["Fr", "4c", 0, 0.1037, 0.25], ["Gd", "8f", 0, 0.3658, 0.0599], ["Cu", "4c", 0, 0.8296, 0.25], ["S", "4a", 0, 0, 0], ["S", "4c", 0, 0.413, 0.25], ["S", "8f", 0, 0.2553, 0.6062]], "relaxed_in": "r²SCAN+rVV10", "starting_structure": "a guess, made by putting other elements into another crystal's structure, with its cell estimated from like compounds, by learned potentials and a fit to DFT's volumes"}, "values": {"magnetic_order": "antiferromagnetic", "kind_of_order_is_decided_in_this_method": true, "net_moment_μB_per_formula_unit": 0.0, "site_moments_μB": {"Gd": [6.96, -6.96]}, "with_spin_orbit": {"sizes_of_spin_moments_μB": {"Gd": 6.93}}, "without_it_on_the_same_k_points": {"sizes_of_spin_moments_μB": {"Gd": 6.95}}, "list_of_orders": [{"order": "the ground state's order (spins opposed in none of the Gd–Gd pairs at 4.03 Å, all at 4.16 Å, all at 4.21 Å, all at 5.28 Å and all at 5.79 Å)", "energy_meV_per_magnetic_atom": -4.3}, {"order": "spins opposed in none of the Gd–Gd pairs at 4.03 Å, all at 4.16 Å, all at 4.21 Å, none at 5.28 Å and all at 5.79 Å", "energy_meV_per_magnetic_atom": -3.7}, {"order": "spins opposed in all of the Gd–Gd pairs at 4.03 Å, none at 4.16 Å, half at 4.21 Å, all at 5.28 Å and all at 5.79 Å", "energy_meV_per_magnetic_atom": -3.4}, {"order": "spins opposed in all of the Gd–Gd pairs at 4.03 Å, none at 4.16 Å, half at 4.21 Å, none at 5.28 Å and all at 5.79 Å", "energy_meV_per_magnetic_atom": -2.8}, {"order": "parallel spins", "energy_meV_per_magnetic_atom": 0}]}, "ground_state": {"method": "r²SCAN+rVV10", "program": "dft", "energy_above_hull_meV_per_atom": 0}, "notes_on_the_results": {"notes": ["By their coarse meshes of k-points, the list's energies can be several meV off.", "Spins are parallel out to 4.03 Å, and opposed in all of the Gd–Gd pairs at 4.16 Å and in all at 4.21 Å. The spins form alternating (001) layers, 1.7 to 5.3 Å apart. The pairs that S bridges at over 140° are Gd–S–Gd at 5.28 Å (152°) and 5.79 Å (180°), all opposed.", "This is the lowest state found from 13 collinear starts. The list's distances and energies, per Gd, are from rougher runs with fewer k-points, on the structure relaxed from parallel spins. With the full k-points, and relaxed only where that promised a gain, this state lies 4.2 meV per Gd below parallel spins. Relaxing this order promised next to no gain, so its structure is the one to which the parallel start relaxed. The list leaves out further states, from −2.8 up."]}}